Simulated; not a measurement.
{"formula": "Mg3MnIr2", "space_group": "Fd-3m", "property": "Bader charges", "method": {"name": "r²SCAN, with Bader's analysis of the density", "program": "our DFT code", "known_error": "In our tests on over 100 crystals, our DFT code's and VASP's mean charges of an element differed by 0.01 e in the median, and by about 0.3 e at most, in perchlorates, where our DFT code's match a calculation with all the electrons."}, "notes": ["A Bader charge is not an oxidation state: in a salt it's usually smaller, and in an alloy it also counts how the atoms share the space.", "Our own script averages the atoms' charges, and gives any maximum of the density on a bond between two like atoms of a non-metal or metalloid to those atoms.", "Electrons between the atoms, as in an electride, count as an atom's unless the density has a maximum there.", "The values leave out spin–orbit coupling.", "The remaining notes are on the crystal's structure and ground state.", "r²SCAN can give a metal moments that are too large, or that the real one lacks, and can choose the wrong order."], "structure": {"origin_choice": 2, "cell": {"a": 11.76}, "sites": [["Mg", "48f", 0.423, 0.125, 0.125], ["Mn", "16c", 0, 0, 0], ["Ir", "32e", 0.2092, 0.2092, 0.2092]], "relaxed_in": "r²SCAN", "starting_structure": "a guess, made by putting other elements into another crystal's structure, and relaxing or resizing it with learned potentials"}, "values": {"mean_charges_e": {"Mg": 1.51, "Mn": 0.63, "Ir": -2.57}, "mean_basin_volumes_Å3": {"Mg": 7.1, "Mn": 11.4, "Ir": 34.5}}, "ground_state": {"method": "r²SCAN", "program": "our DFT code", "energy_above_hull_meV_per_atom": 0, "magnetic_order": "antiferromagnetic"}, "run_times": {"this_property": ["Our DFT code, r²SCAN single point with Bader charges (48 atoms, 108 k-points, spin-polarised): 5.1 min on 16 vCPUs (Intel Xeon)."]}}